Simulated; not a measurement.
{"material": "Pnnm RuP₂(010) on Fm-3m CaO(100)", "family": "junctions of semiconductors and insulators", "design": {"substrate": "CaO", "film": "RuP2", "fit": 1}, "method": "One abrupt interface between two stoichiometric slabs in vacuum, at 0 K, with the film strained to the substrate. Indices are on the axes of each space group's standard setting. Each crystal was relaxed beforehand in r²SCAN+rVV10 in VASP. The learned potential PET-MAD ranked its faces and endings, and with D3 chose the arrangement, and but for magnetic metals and some other magnets set the film's thinning and inner displacements and each slab's far face, which DFT holds as they are. r²SCAN+rVV10 in our DFT code (PAW, 480 eV, dipole correction) relaxed up to 6 Å on each side of the interface, and the same atoms of each slab alone, for up to three pairs of endings. The values are those of the pair with the highest work of separation less the cost of its two cuts, which is the potential's less what the bare slabs gain in DFT. Band edges are those of the unstrained bulk crystals in HSE06, plus any spin–orbit shift from r²SCAN in VASP, lined up by the atoms' potentials in each slab's middle, and followed to the interface along any field there.", "check_against_measurements": {"summary": "The valence offsets were compared with published measurements on 103 pairs, whatever face was measured, and the conduction offsets on 40, many of them derived from measured gaps. They were 0.91 and 0.93 eV off (root mean square). Half of the valence offsets were within 0.38 eV, but 19 missed by over 1 eV, and the worst by 3.9 eV. Sorted afterwards, those with a face that is said to be made neutral by a partly filled plane, or with a warning of a field, did no better than predicting no change, and those with a gap of over 6 eV were about 1.2 eV off. The work and the dipole are unchecked. About a fifth of the library was added after this comparison: most of its magnets, ordered alloys and semimetals, every crystal of over 24 atoms, and those with Pr, Nd or a noble gas.", "properties": {"valence offset": {"bar": "missed, with a mean error in a change of 0.92 eV, against a bar of 0.35 and 1.76 for predicting no change", "least_change_taken_as_resolved": "0.95 eV"}, "conduction offset": {"bar": "missed, with a mean error in a change of 0.70 eV, against a bar of 0.35 and 1.42 for predicting no change", "least_change_taken_as_resolved": "0.95 eV"}}}, "known_limit": "Our DFT code often warns that a k-mesh, which is shifted off Γ, lacks the crystal's symmetry. For 107 bulk crystals with that warning, the HSE06 gaps were within 0.1 eV of VASP's. Its effect on the slabs is untested.", "warnings": ["Nothing tests how far the two crystals would react in time, or whether this interface could be grown. Other faces, endings or oxygen contents can give very different values."], "substrate": {"formula": "CaO", "space_group": "Fm-3m", "lattice_lengths_A": [4.793, 4.793, 4.793], "face": "(100)", "cells_in_the_ending": 1, "outer_planes_before_relaxing": "CaO, CaO at 2.4 Å", "on_the_relaxed_bare_face": "each element's outermost atom lies at a depth of 0.0 Å for Ca and 0.0 Å for O", "hse06_gap_eV": 5.31, "r2scan_rvv10_gap_without_spin_orbit_coupling_eV": 4.16, "spin_orbit_coupling_included": false, "bare_ionisation_energy_eV": 5.2, "bare_electron_affinity_eV": -0.12}, "film": {"formula": "RuP2", "space_group": "Pnnm", "lattice_lengths_A": [5.105, 5.891, 2.889], "face": "(010)", "cells_in_the_ending": 1, "outer_planes_before_relaxing": "P, Ru at 0.7 Å, P at 1.5 Å, P at 2.9 Å", "on_the_relaxed_bare_face": "each element's outermost atom lies at a depth of 0.0 Å for P and 1.0 Å for Ru", "note": "The lattice lengths are the unstrained crystal's, and the bare levels the strained film's.", "hse06_gap_eV": 1.05, "r2scan_rvv10_gap_without_spin_orbit_coupling_eV": 0.61, "spin_orbit_coupling_included": true, "bare_ionisation_energy_eV": 6.12, "bare_electron_affinity_eV": 5.08}, "fit": "5 cells of RuP₂(010) on 6 of CaO(100), with [102] along [01-3], in 68.9 Å² and 216 atoms; the film is strained by −1.7% and −4.9% in the plane and +1.1% along its normal", "values": {"valence_offset_eV": -0.03, "conduction_offset_eV": -4.29, "work_of_separation_J_per_m2": 0.48, "shortest_distance_across_A": 3.11, "interface_dipole_eV": 0.9, "alignment": "between types I and II, as the two valence edges are nearly level"}, "standard_errors": {}, "definitions": {"valence_offset_eV": "The film's valence edge less the substrate's.", "conduction_offset_eV": "The film's conduction edge less the substrate's.", "work_of_separation_J_per_m2": "The energy to part the interface into two relaxed slabs, with the film still strained.", "shortest_distance_across_A": "The shortest distance between an atom of the substrate and one of the film.", "interface_dipole_eV": "How far joining raises the film's levels against the substrate's, from where a common vacuum level puts them."}, "search": ["the learned potential PET-MAD, with D3's dispersion, relaxed 32 placings, and has a work of separation of 0.75 J/m² for this one", "CaO ends, before relaxing and in one cell of its face, in CaO, CaO at 2.4 Å", "RuP₂ ends, before relaxing and in one cell of its face, in P, Ru at 0.7 Å, P at 1.5 Å, P at 2.9 Å"], "other_endings": [], "bonding": "shortest distance across 3.11 Å (P–Ca, the film's atom first); contacts within 1.17 times their covalent radii and 0.7 Å of both atoms' shortest: P–Ca 7.3 per nm² at 3.11–3.26 Å", "structure": {"cell_A": [[3.389, 6.778, 0.0], [-6.778, 6.778, 0.0], [0.0, 0.0, 56.0]], "symbols": "Ca O Ca O Ca O Ca O Ca O Ca O Ca O Ca O Ca O Ca O Ca O Ca O Ca O Ca O Ca O Ca O Ca O Ca O Ca O Ca O Ca O Ca O Ca O Ca O Ca O Ca O Ca O Ca O Ca O Ca O Ca O Ca O Ca O Ca O Ca O Ca O Ca O Ca O Ca O Ca O Ca O Ca O Ca O Ca O Ca O Ca O Ca O Ca O P Ru P P Ru P P Ru P P Ru P P Ru P P Ru P P Ru P P Ru P P Ru P P Ru P P Ru P P Ru P P Ru P P Ru P P Ru P P Ru P P Ru P P Ru P P Ru P P Ru P P Ru P P Ru P P Ru P P Ru P P Ru P P Ru P P Ru P P Ru P P Ru P P Ru P P Ru P P Ru P P Ru P P Ru P P Ru P P Ru P P Ru P P Ru P P Ru P P Ru P", "substrate_atoms": 96, "positions_from_the_learned_potential_A": [[-1.69, 5.08, 6.95], [-0.0, 10.16, 6.98], [0.0, 10.17, 9.32], [-1.7, 5.08, 9.33], [-1.69, 5.08, 11.71], [-3.39, 3.39, 11.71], [-3.39, 3.39, 14.11], [-1.69, 5.08, 14.11], [-1.69, 5.08, 16.5], [-3.39, 3.39, 16.5], [-3.39, 3.39, 18.9], [-1.69, 5.08, 18.9], [-1.69, 5.08, 21.32], [0.0, 10.16, 21.26], [-0.03, 10.17, 23.71], [-1.73, 5.09, 23.6], [-1.69, 8.47, 6.95], [-3.39, 6.78, 6.98], [-3.39, 6.78, 9.32], [-1.7, 8.47, 9.33], [-1.69, 8.47, 11.71], [-3.39, 6.78, 11.71], [-3.39, 6.78, 14.11], [-1.69, 8.47, 14.11], [-1.69, 8.47, 16.5], [-3.39, 6.78, 16.5], [-3.39, 6.78, 18.9], [-1.69, 8.47, 18.9], [-1.69, 8.47, 21.3], [-3.39, 6.78, 21.25], [-3.4, 6.78, 23.66], [-1.73, 8.48, 23.56], [-1.69, 11.86, 6.95], [-3.39, 10.16, 6.98], [-3.39, 10.17, 9.32], [-1.7, 11.86, 9.33], [-1.69, 11.86, 11.71], [-3.39, 10.17, 11.71], [-3.39, 10.17, 14.11], [-1.69, 11.86, 14.11], [-5.08, 5.08, 16.5], [-3.39, 10.17, 16.5], [-3.39, 10.17, 18.9], [-1.69, 11.86, 18.9], [-5.09, 5.09, 21.28], [-3.39, 10.17, 21.25], [-3.36, 10.17, 23.67], [-5.08, 5.09, 23.52], [-5.08, 8.47, 6.95], [-3.39, 13.55, 6.98], [-3.39, 13.56, 9.32], [-5.08, 8.47, 9.33], [-5.08, 8.47, 11.71], [-6.78, 6.78, 11.71], [-6.78, 6.78, 14.11], [-5.08, 8.47, 14.11], [-5.08, 8.47, 16.5], [-6.78, 6.78, 16.5], [3.39, 6.78, 18.9], [-5.08, 8.47, 18.9], [-5.09, 8.48, 21.3], [-0.0, 0.01, 21.26], [-6.74, 6.78, 23.73], [-5.06, 8.49, 23.54], [1.7, 5.08, 6.95], [-0.0, 3.39, 6.98], [0.0, 3.39, 9.32], [1.69, 5.08, 9.33], [1.69, 5.08, 11.71], [0.0, 3.39, 11.71], [0.0, 3.39, 14.11], [1.69, 5.08, 14.11], [1.69, 5.08, 16.5], [0.0, 3.39, 16.5], [0.0, 3.39, 18.9], [1.69, 5.08, 18.9], [1.69, 5.09, 21.32], [-0.0, 3.4, 21.27], [0.0, 3.4, 23.77], [1.73, 5.09, 23.6], [1.7, 8.47, 6.95], [-0.0, 6.78, 6.98], [0.0, 6.78, 9.32], [1.69, 8.47, 9.33], [1.69, 8.47, 11.71], [0.0, 6.78, 11.71], [0.0, 6.78, 14.11], [1.69, 8.47, 14.11], [-1.69, 1.69, 16.5], [0.0, 6.78, 16.5], [0.0, 6.78, 18.9], [1.69, 8.47, 18.9], [-1.69, 1.69, 21.33], [0.0, 6.78, 21.27], [-0.02, 6.78, 23.75], [-1.69, 1.7, 23.63], [-3.83, 11.37, 49.05], [-1.82, 10.44, 48.15], [-3.9, 5.47, 47.46], [-2.54, 10.22, 46.05], [-3.14, 5.7, 45.25], [-1.04, 10.69, 44.51], [-3.75, 11.36, 43.06], [-1.78, 10.45, 42.29], [-3.88, 5.48, 41.52], [-2.52, 10.22, 40.08], [-3.14, 5.71, 39.31], [-1.03, 10.68, 38.54], [-3.75, 11.36, 37.1], [-1.78, 10.45, 36.33], [-3.88, 5.48, 35.56], [-2.52, 10.22, 34.12], [-3.14, 5.71, 33.36], [-1.03, 10.68, 32.58], [-3.74, 11.36, 31.14], [-1.78, 10.45, 30.38], [-3.9, 5.48, 29.59], [-2.57, 10.21, 28.19], [-3.2, 5.69, 27.49], [-1.11, 10.68, 26.63], [-3.15, 8.66, 49.05], [-1.14, 7.73, 48.15], [0.16, 9.54, 47.46], [-1.86, 7.51, 46.05], [-2.46, 2.99, 45.25], [-0.36, 7.98, 44.51], [-3.07, 8.65, 43.06], [-1.1, 7.74, 42.29], [0.19, 9.55, 41.52], [-1.84, 7.51, 40.08], [-2.46, 2.99, 39.31], [-0.36, 7.97, 38.54], [-3.07, 8.65, 37.1], [-1.1, 7.74, 36.33], [0.19, 9.55, 35.56], [-1.84, 7.51, 34.12], [-2.46, 2.99, 33.36], [-0.36, 7.97, 32.58], [-3.07, 8.65, 31.14], [-1.11, 7.74, 30.38], [0.17, 9.54, 29.59], [-1.89, 7.49, 28.18], [-2.51, 2.98, 27.5], [-0.41, 7.97, 26.64], [-2.47, 5.95, 49.05], [-0.46, 5.02, 48.15], [0.84, 6.83, 47.46], [-1.18, 4.8, 46.05], [1.6, 7.06, 45.25], [0.32, 5.26, 44.51], [-2.39, 5.94, 43.06], [-0.42, 5.03, 42.29], [0.86, 6.84, 41.52], [-1.17, 4.8, 40.08], [1.61, 7.06, 39.31], [0.32, 5.26, 38.54], [-2.39, 5.94, 37.1], [-0.42, 5.03, 36.33], [0.86, 6.84, 35.56], [-1.17, 4.8, 34.12], [1.61, 7.06, 33.36], [0.32, 5.26, 32.58], [-2.39, 5.94, 31.13], [-0.43, 5.03, 30.39], [0.85, 6.83, 29.61], [-1.21, 4.79, 28.18], [1.56, 7.05, 27.52], [0.26, 5.27, 26.63], [-1.79, 3.23, 49.05], [0.22, 2.31, 48.15], [1.52, 4.12, 47.46], [-0.51, 2.09, 46.05], [-4.5, 11.13, 45.25], [1.0, 2.55, 44.51], [-1.71, 3.23, 43.06], [0.25, 2.32, 42.29], [1.54, 4.13, 41.52], [-0.49, 2.09, 40.08], [-4.49, 11.13, 39.31], [1.0, 2.55, 38.54], [-1.71, 3.23, 37.1], [0.25, 2.32, 36.33], [1.54, 4.13, 35.56], [-0.49, 2.09, 34.12], [-4.49, 11.13, 33.36], [1.0, 2.55, 32.58], [-1.71, 3.23, 31.13], [0.25, 2.32, 30.39], [1.53, 4.12, 29.6], [-0.53, 2.08, 28.2], [-4.54, 11.12, 27.51], [0.92, 2.56, 26.64], [2.27, 7.3, 49.05], [-5.88, 6.38, 48.15], [-4.58, 8.19, 47.46], [-3.22, 12.93, 46.05], [-3.82, 8.42, 45.25], [-5.1, 6.62, 44.51], [2.35, 7.29, 43.06], [-5.85, 6.39, 42.29], [-4.56, 8.19, 41.52], [-3.2, 12.94, 40.08], [-3.81, 8.42, 39.31], [-5.1, 6.62, 38.54], [2.35, 7.29, 37.1], [-5.85, 6.39, 36.33], [-4.56, 8.19, 35.56], [-3.2, 12.94, 34.12], [-3.81, 8.42, 33.36], [-5.1, 6.62, 32.58], [2.36, 7.3, 31.14], [-5.85, 6.38, 30.39], [-4.57, 8.19, 29.6], [-3.23, 12.92, 28.19], [-3.87, 8.4, 27.51], [-5.19, 6.64, 26.6]], "relaxed_positions_A": [[-1.69, 5.08, 6.95], [-0.0, 10.16, 6.98], [0.0, 10.17, 9.32], [-1.7, 5.08, 9.33], [-1.69, 5.08, 11.71], [-3.39, 3.39, 11.71], [-3.39, 3.39, 14.11], [-1.69, 5.08, 14.11], [-1.69, 5.08, 16.5], [-3.39, 3.39, 16.5], [-3.39, 3.39, 18.9], [-1.69, 5.08, 18.9], [-1.69, 5.08, 21.29], [0.01, 10.16, 21.29], [-0.03, 10.17, 23.65], [-1.74, 5.08, 23.64], [-1.69, 8.47, 6.95], [-3.39, 6.78, 6.98], [-3.39, 6.78, 9.32], [-1.7, 8.47, 9.33], [-1.69, 8.47, 11.71], [-3.39, 6.78, 11.71], [-3.39, 6.78, 14.11], [-1.69, 8.47, 14.11], [-1.69, 8.47, 16.5], [-3.39, 6.78, 16.5], [-3.39, 6.78, 18.9], [-1.69, 8.47, 18.9], [-1.69, 8.47, 21.27], [-3.39, 6.78, 21.28], [-3.4, 6.78, 23.62], [-1.73, 8.47, 23.57], [-1.69, 11.86, 6.95], [-3.39, 10.16, 6.98], [-3.39, 10.17, 9.32], [-1.7, 11.86, 9.33], [-1.69, 11.86, 11.71], [-3.39, 10.17, 11.71], [-3.39, 10.17, 14.11], [-1.69, 11.86, 14.11], [-5.08, 5.08, 16.5], [-3.39, 10.17, 16.5], [-3.39, 10.17, 18.9], [-1.69, 11.86, 18.9], [-5.09, 5.09, 21.27], [-3.4, 10.18, 21.28], [-3.36, 10.17, 23.64], [-5.08, 5.09, 23.55], [-5.08, 8.47, 6.95], [-3.39, 13.55, 6.98], [-3.39, 13.56, 9.32], [-5.08, 8.47, 9.33], [-5.08, 8.47, 11.71], [-6.78, 6.78, 11.71], [-6.78, 6.78, 14.11], [-5.08, 8.47, 14.11], [-5.08, 8.47, 16.5], [-6.78, 6.78, 16.5], [3.39, 6.78, 18.9], [-5.08, 8.47, 18.9], [-5.09, 8.48, 21.28], [-0.01, 0.01, 21.3], [-6.75, 6.78, 23.69], [-5.05, 8.49, 23.6], [1.7, 5.08, 6.95], [-0.0, 3.39, 6.98], [0.0, 3.39, 9.32], [1.69, 5.08, 9.33], [1.69, 5.08, 11.71], [0.0, 3.39, 11.71], [0.0, 3.39, 14.11], [1.69, 5.08, 14.11], [1.69, 5.08, 16.5], [0.0, 3.39, 16.5], [0.0, 3.39, 18.9], [1.69, 5.08, 18.9], [1.69, 5.09, 21.3], [-0.0, 3.39, 21.32], [-0.0, 3.39, 23.72], [1.73, 5.09, 23.67], [1.7, 8.47, 6.95], [-0.0, 6.78, 6.98], [0.0, 6.78, 9.32], [1.69, 8.47, 9.33], [1.69, 8.47, 11.71], [0.0, 6.78, 11.71], [0.0, 6.78, 14.11], [1.69, 8.47, 14.11], [-1.69, 1.69, 16.5], [0.0, 6.78, 16.5], [0.0, 6.78, 18.9], [1.69, 8.47, 18.9], [-1.69, 1.69, 21.31], [0.0, 6.77, 21.32], [-0.03, 6.78, 23.7], [-1.7, 1.69, 23.69], [-3.83, 11.36, 49.05], [-1.82, 10.43, 48.16], [-3.91, 5.47, 47.47], [-2.54, 10.21, 46.06], [-3.14, 5.7, 45.26], [-1.04, 10.68, 44.52], [-3.75, 11.35, 43.07], [-1.78, 10.45, 42.3], [-3.88, 5.47, 41.53], [-2.53, 10.22, 40.09], [-3.14, 5.7, 39.32], [-1.04, 10.68, 38.55], [-3.75, 11.35, 37.11], [-1.78, 10.45, 36.34], [-3.88, 5.47, 35.57], [-2.53, 10.22, 34.13], [-3.14, 5.7, 33.36], [-1.04, 10.68, 32.59], [-3.74, 11.36, 31.14], [-1.78, 10.44, 30.38], [-3.89, 5.46, 29.59], [-2.53, 10.21, 28.16], [-3.21, 5.67, 27.49], [-1.11, 10.67, 26.57], [-3.15, 8.65, 49.05], [-1.14, 7.72, 48.16], [0.16, 9.53, 47.47], [-1.86, 7.5, 46.06], [-2.47, 2.98, 45.26], [-0.36, 7.97, 44.52], [-3.07, 8.64, 43.07], [-1.1, 7.73, 42.3], [0.18, 9.54, 41.53], [-1.85, 7.51, 40.09], [-2.46, 2.99, 39.32], [-0.36, 7.97, 38.55], [-3.07, 8.64, 37.11], [-1.1, 7.73, 36.34], [0.18, 9.54, 35.57], [-1.85, 7.51, 34.13], [-2.46, 2.99, 33.36], [-0.36, 7.97, 32.59], [-3.06, 8.65, 31.14], [-1.1, 7.73, 30.38], [0.18, 9.53, 29.6], [-1.86, 7.49, 28.15], [-2.52, 2.96, 27.51], [-0.4, 7.95, 26.58], [-2.47, 5.94, 49.05], [-0.46, 5.01, 48.16], [0.84, 6.82, 47.47], [-1.19, 4.79, 46.06], [1.6, 7.05, 45.26], [0.32, 5.26, 44.52], [-2.39, 5.93, 43.07], [-0.43, 5.02, 42.3], [0.86, 6.83, 41.53], [-1.17, 4.79, 40.09], [1.61, 7.05, 39.32], [0.32, 5.25, 38.55], [-2.39, 5.93, 37.11], [-0.43, 5.02, 36.34], [0.86, 6.83, 35.57], [-1.17, 4.79, 34.13], [1.61, 7.05, 33.36], [0.32, 5.25, 32.59], [-2.39, 5.93, 31.14], [-0.42, 5.02, 30.38], [0.86, 6.81, 29.6], [-1.19, 4.79, 28.16], [1.56, 7.04, 27.53], [0.26, 5.27, 26.57], [-1.8, 3.23, 49.05], [0.21, 2.3, 48.16], [1.52, 4.11, 47.47], [-0.51, 2.08, 46.06], [-4.5, 11.12, 45.26], [0.99, 2.54, 44.52], [-1.72, 3.22, 43.07], [0.25, 2.31, 42.3], [1.54, 4.12, 41.53], [-0.49, 2.08, 40.09], [-4.49, 11.12, 39.32], [1.0, 2.54, 38.55], [-1.72, 3.22, 37.11], [0.25, 2.31, 36.34], [1.54, 4.12, 35.57], [-0.49, 2.08, 34.13], [-4.49, 11.12, 33.36], [1.0, 2.54, 32.59], [-1.71, 3.22, 31.14], [0.26, 2.31, 30.39], [1.54, 4.11, 29.6], [-0.5, 2.08, 28.18], [-4.54, 11.11, 27.51], [0.91, 2.57, 26.57], [2.27, 7.29, 49.05], [-5.89, 6.37, 48.16], [-4.58, 8.18, 47.47], [-3.22, 12.92, 46.06], [-3.82, 8.41, 45.26], [-5.11, 6.61, 44.52], [2.35, 7.29, 43.07], [-5.85, 6.38, 42.3], [-4.56, 8.19, 41.53], [-3.2, 12.93, 40.09], [-3.82, 8.41, 39.32], [-5.1, 6.61, 38.55], [2.35, 7.29, 37.11], [-5.85, 6.38, 36.34], [-4.56, 8.19, 35.57], [-3.2, 12.93, 34.13], [-3.82, 8.41, 33.36], [-5.1, 6.61, 32.59], [2.36, 7.29, 31.15], [-5.84, 6.38, 30.38], [-4.56, 8.18, 29.59], [-3.2, 12.92, 28.17], [-3.88, 8.4, 27.5], [-5.2, 6.65, 26.55]], "largest_force_eV_per_A": 0.015}, "run_times": ["structure search with the learned potential PET-MAD and D3 (216 atoms): 215 s on 16 vCPUs (Intel Xeon).", "r²SCAN+rVV10 potentials and edges of a bulk crystal in our DFT code, 2 runs (2 to 6 atoms): 4 to 6 s each on 16 vCPUs (AMD EPYC).", "HSE06 band edges of a bulk crystal in our DFT code, 2 runs (2 to 6 atoms): 5 to 9 s each on 16 vCPUs (AMD EPYC).", "r²SCAN+rVV10 relaxation of a slab in our DFT code, 3 runs (96 to 216 atoms): 35 to 1,026 s each on 16 vCPUs (AMD EPYC, Intel Xeon).", "r²SCAN+rVV10 single point of a slab in our DFT code (216 atoms): 667 s on 60 vCPUs (Intel Xeon).", "r²SCAN+rVV10 single point of a slab in our DFT code, 2 runs (96 to 120 atoms): 43 to 537 s each on 16 vCPUs (AMD EPYC, Intel Xeon)."]}